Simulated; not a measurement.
{"reaction": "MoF5 + HN(CH3)2 → Mo(N(CH3)2)F4 + HF", "what": "Protolysis in the gas: the N(CH3)2 of HN(CH3)2 takes the place of F on Mo, and that leaves with its H.", "about": "One reaction of two uncharged molecules in the gas. The first is a precursor for atomic layer or chemical vapour deposition, a fragment of one or the product of its earlier exchanges, and the other a co-reactant, etchant, by-product or radical that it may meet. Such reactions run where doses overlap, and are only analogues of those on a surface. The reaction was listed by rule, so the same pair may react faster in another way, and its molecules may never have been made. Each is taken as a monomer, though some, such as BH3 and many of Al's, dimerise. Formulas show which atoms are joined, and no multiple bonds.", "method": {"program": "PySCF 2.15.1, in Gaussian basis sets with density fitting. Elements beyond Kr have scalar-relativistic core potentials, and lighter ones no relativity.", "search": "The learned potential OrbMol-v2 searched each molecule's shapes, conformers and spins. It sought the path from random guesses with the bonds half made, and by drawing the free molecules together, and followed each saddle down on both sides. Isomers of one complex are taken to interconvert freely.", "structures": "The lowest few forms of each molecule and the lowest path's saddles were relaxed in ωB97X-D3(BJ), in def2-TZVP with def2-SVP on C and H. So were that path's intermediates, and the reactants' complex and the deepest one where the potential binds them by over 34 kJ/mol, in one whole spin. That functional also gave the harmonic vibrations (by finite differences), the dipoles, the Mayer bond orders and the Hirshfeld charges, whose free atoms are spherical, spin-restricted Hartree–Fock ones.", "energies": "Single points on those structures in def2-TZVPD, with no counterpoise correction. ωB97M-V is the main method, and each molecule has the spin that is lowest in it. Open shells are unrestricted, and so is a singlet saddle, pair's complex or molecule with a partly filled d shell, where ωB97X-D3(BJ) finds that lower. Those states were tested for stability only in that functional, from which the others start. The d⁰ molecules of Cr, Ru and Os were tested too, unless a doubt says otherwise, but are taken as open shells only where all four functionals prefer that by 8 kJ/mol or more, since exact exchange favours it. Other singlet molecules are restricted and untested. r²SCAN has no exact exchange, and usually puts barriers too low. Spin–orbit coupling is left out, but for the levels of free O, OH and halogen atoms, which are from separate first-order PBE0 runs in our DFT code.", "CCSD(T)": "On restricted Hartree–Fock orbitals with a frozen core, in def2-TZVPP, plus MP2's change on going to def2-QZVPP. It isn't extrapolated to a complete basis. Transition metals' outer s and p shells, and the d shells of Ga to Br and In to I, are correlated in these valence bases with no counterpoise correction, which overbinds their saddles and complexes (by up to 26 kJ/mol, or 39%, in a few tests in MP2).", "thermal_terms": "Ideal gases at 1 bar, of rigid rotors with unscaled harmonic vibrations, each in one conformer. The entropy of modes under about 100 cm⁻¹ is damped by Grimme's formula. All the methods share these terms.", "rates": "Transition-state theory from the free reactants over each saddle, with Eckart's tunnelling. That is in series with their meeting, as hard spheres 5 Å across, and with the products' parting, by detailed balance with such a meeting (or for a single product, with its falling apart at kT/h). They're forward rates, in the limit of high pressure, with any complex in a steady state. An error of 10 kJ/mol changes one eightfold at 300 °C. The shared entropies' error can be tenfold too, and isn't in the spread."}, "known_errors": ["Against measurements on small molecules, ωB97M-V missed three of our five marks. Its reaction enthalpies are off by 7 kJ/mol on average (8%) in 27 cases with no transition metal, which passed, and by 20 (24%) in 14 with one, which missed. Its 16 rates of abstraction are off threefold on average, which passed. Its 12 other rates are off twentyfold, and their changes between like cases by 106%, which missed. The worst are its only two of transition metals: Ti(NMe2)4 with NH3 is ten million times too slow, for no known reason, and Fe(CO)4 with H2, which changes spin, 20,000 times too fast. Its 20 activation energies are off by 7 kJ/mol (42%), which missed. In that order CCSD(T), which lacks that Ti case, is off by 6%, 16%, elevenfold, eightfold and 21%. Four more cases have no calculated rate. Nearly all the rates are of silanes and germanes, and none is of Mo, W, Ru, Rh or Ir, nor of an exchange between centres, a silylation, an addition to an oxo or a transfer of O.", "In 47 random cases with a rate, most of them small, a separate search from other random starts gave one over ten times higher in 1 (2%), by 300,000 times, and over ten times lower in 2.", "DFT refines only the potential's lowest saddle for a stage, unless that fails. "], "molecules": {"MoF5": {"spin": "doublet", "reacting_bonds": ["Mo–F 1.81 Å, order 0.96"], "charges_e": ["Mo +1.08"], "dipole_D": 0.73, "symmetry_number": 2}, "HN(CH3)2": {"spin": "singlet", "reacting_bonds": ["H–N 1.01 Å, order 0.98"], "dipole_D": 1.07, "symmetry_number": 1}, "Mo(N(CH3)2)F4": {"spin": "doublet", "reacting_bonds": ["Mo–N 1.86 Å, order 1.33"], "charges_e": ["Mo +0.96"], "dipole_D": 4.2, "symmetry_number": 2}, "HF": {"spin": "singlet", "reacting_bonds": ["H–F 0.93 Å, order 0.97"], "dipole_D": 1.9, "symmetry_number": 1}}, "reaction_enthalpy_at_298_K_kJ_mol": {"ωB97M-V": -49.7, "PW6B95-D3(BJ)": -56.4, "PBE0-D3(BJ)": -56.9, "r²SCAN-D4": -47.2, "CCSD(T)": -75.0, "range": "27.8 kJ/mol, 49% of their mean size", "signs": "agree"}, "of_which_zero_point_kJ_mol": -5.7, "reaction_entropy_at_298_K_J_mol_K": -37.7, "ωB97M-V_reaction_free_energy_at_1_bar_kJ_mol": {"100 °C": -35.6, "200 °C": -32.2, "300 °C": -28.9, "400 °C": -25.9}, "paths": [{"whole_spin": "doublet", "tries": 128, "path": "The lowest found. A lower one may exist.", "stages": [{"saddle_between": "the reactants' complex and the products' complex, by descents on the potential, whose saddle is like this one", "imaginary_mode_cm-1": "219i", "enthalpy_over_the_free_reactants_at_298_K_kJ_mol": {"ωB97M-V": -14.7, "PW6B95-D3(BJ)": -13.6, "PBE0-D3(BJ)": -19.1, "r²SCAN-D4": -21.9, "range": "8.3 kJ/mol, 48% of their mean size", "signs": "agree"}, "of_which_zero_point_kJ_mol": -1.5, "entropy_at_298_K_J_mol_K": -176.7, "parting": ["Mo–F 2.38 Å, order 0.33", "H–N 1.53 Å, order 0.17"], "forming": ["Mo–N 1.98 Å, order 0.94", "H–F 1.01 Å, order 0.75"], "charge_on_the_first_reactants_atoms_e": -0.14, "spin_on_them": 0.98, "structure_Å": "Mo 0.00 0.00 0.00; F -1.63 -0.48 -0.63; F -0.49 1.81 -0.10; F 0.26 0.18 1.79; F 2.27 0.63 0.30; F 0.50 -1.80 0.12; C 0.75 1.32 -2.59; H -0.17 1.15 -3.19; H 0.62 2.24 -2.01; H 1.60 1.44 -3.28; N 1.00 0.17 -1.70; H 2.10 0.53 -0.69; C 1.37 -1.04 -2.45; H 2.20 -0.80 -3.15; H 0.52 -1.40 -3.04; H 1.70 -1.83 -1.78"}], "lowest_complexes_found": [{"what": "the reactants' complex", "enthalpy_over_the_free_reactants_at_298_K_kJ_mol": {"ωB97M-V": -155.3, "PW6B95-D3(BJ)": -150.0, "PBE0-D3(BJ)": -148.8, "r²SCAN-D4": -152.6, "range": "6.5 kJ/mol, 4% of their mean size", "signs": "agree"}, "entropy_at_298_K_J_mol_K": -181.0, "parting": ["Mo–F 1.83 Å, order 0.92", "H–N 1.02 Å, order 0.94"], "forming": ["Mo–N 2.25 Å, order 0.51", "H–F 2.30 Å, order 0.00"], "charge_on_the_first_reactants_atoms_e": -0.27, "spin_on_them": 0.98}]}], "rates": {"°C": [100, 200, 300, 400], "log10_rate_constant_cm3_per_molecule_and_s": {"ωB97M-V": [-13.6, -13.9, -14.0, -14.1], "PW6B95-D3(BJ)": [-13.8, -14.0, -14.1, -14.1], "PBE0-D3(BJ)": [-13.0, -13.4, -13.6, -13.7], "r²SCAN-D4": [-12.6, -13.1, -13.3, -13.5], "range": [1.2, 0.9, 0.8, 0.6]}, "ωB97M-V_log10_chance_per_collision": [-4.2, -4.5, -4.7, -4.7], "ωB97M-V_limited_at_300_°C_by": "a saddle", "ωB97M-V_tunnelling_factor_at_the_highest_saddle": [1.0, 1.0, 1.0, 1.0]}, "doubts": ["Some of these results are doubtful; see the notes after them."], "notes_on_the_results": {"doubts": ["Its highest saddle lies below the free reactants in electronic energy, where transition-state theory overstates the rate. No barrier was sought on the way into the complex before it."]}, "run_times": ["search over shapes, conformers and spins, with the learned potential OrbMol-v2, 4 runs (2 to 14 atoms): 12 to 43 s each on 4 vCPUs (AMD EPYC, Intel Xeon).", "ωB97X-D3(BJ) relaxations and vibrations, and single points in four functionals, in PySCF (6 atoms): 1,001 s on 16 vCPUs (AMD EPYC).", "ωB97X-D3(BJ) relaxations and vibrations, and single points in four functionals, in PySCF, 2 runs (2 to 10 atoms): 10 to 95 s each on 4 vCPUs (AMD EPYC).", "ωB97X-D3(BJ) relaxations and vibrations, and single points in four functionals, in PySCF (14 atoms): 1,570 s on 8 vCPUs (AMD EPYC).", "search for a reaction's path, with the learned potential OrbMol-v2, 2 runs (16 atoms): 243 to 661 s each on 16 vCPUs (AMD EPYC, Intel Xeon).", "ωB97X-D3(BJ) saddle search and vibrations, and single points in four functionals, in PySCF (16 atoms): 2,510 s on 8 vCPUs (AMD EPYC).", "ωB97X-D3(BJ) relaxation of a complex, its vibrations, and single points in four functionals, in PySCF (16 atoms): 2,715 s on 8 vCPUs (AMD EPYC).", "CCSD(T) in a triple-zeta basis, and MP2 in that and a quadruple-zeta one, in PySCF (6 atoms): 2,412 s on 16 vCPUs (AMD EPYC).", "CCSD(T) in a triple-zeta basis, and MP2 in that and a quadruple-zeta one, in PySCF, 2 runs (2 to 10 atoms): 4 to 91 s each on 4 vCPUs (AMD EPYC).", "CCSD(T) in a triple-zeta basis, and MP2 in that and a quadruple-zeta one, in PySCF (14 atoms): 20,916 s on 32 vCPUs (AMD EPYC)."]}